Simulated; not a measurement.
{"subject": "Diffusion of Mo along the Σ7 (21-30)[0001] symmetric tilt boundary of Ru (hcp)", "series": ["Solutes and the host's own atoms diffusing along the Σ7 (21-30)[0001] symmetric tilt boundary of Ru (hcp), in which the moving element changes", "Diffusion of Mo along grain boundaries of Ru (hcp), in which the boundary changes", "Diffusion of Mo along the Σ7 (21-30)[0001] symmetric tilt boundary of metals, in which the host changes"], "method": "Plane-wave PAW r²SCAN, at a cutoff of 450 eV, with no spin–orbit coupling, zero-point energy, tunnelling or entropy. The periodic cell has 108 sites and one defect, 8.3 Å from its images. Its size is fixed, as are the atoms at its second boundary, 12.2 Å away. The perfect crystal's cell has 96 sites, and meshes that are about as dense. A learned potential proposed the defect's forms and the hops between them, some of several atoms at once, within about 4.5 Å of the boundary. An optimiser of ours then relaxed on r²SCAN's forces the forms that might be lowest, and the forms and saddles of the lowest routes, aiming at 0.03 eV/Å, on 6 k-points and with a Gaussian smearing of 0.25 eV. Those runs had no spin. It passed by those of the host's hops that the potential, corrected by the case's DFT results, put about 0.3 eV or more under their route's top. For some lesser hop it found only a path that stays under the route's top, and no saddle. Hops in which atoms pass from site to site in a ring round the cell were left out. Each relaxed hop was traced from end to end, in steps that move no atom by more than about 1 Å, so a short one may have no points but its ends and its top. No frequencies were calculated. Each energy is a single point on 39 k-points, with a search for lower electronic states, extrapolated from a smearing of 0.15 eV. There the program solves a few k-points and interpolates to the rest, and the search's trials take a coarser mesh. The other methods are such single points on r²SCAN's deciding structures, on 39 k-points, scaled to their own volume of Ru: PBEsol (360 eV, lengths × 0.9954) and RPBE (360 eV, lengths × 1.0116). Lengths, charges and moments are r²SCAN's. A route is a chain of hops that carries Mo on without end, at least partly along the named direction, and its migration barrier is its highest point over that defect's lowest form. A guest and its vacancy or extra atom travel together, within about half the cell's width, so routes on which they part are left out. Each activation energy counts from the lowest state in its own cell, so where the boundary binds the mover it can have a higher one than the crystal and still carry more. An activation energy adds the cost of forming that defect from the lowest state of Mo in the same cell, with the host's atoms taken from or given to the perfect crystal.", "known_errors": "In random cases without a gap, a second search, twice as hard and on another potential, changed the easiest direction's value by 0.03 eV on average (2% of the mean value), and by over 0.1 eV in 4 of 32, and the other direction's by 0.02 eV on average (1% of the mean value), and by over 0.1 eV in 3 of 32. In tests, mostly of metals' grain boundaries, a new search in a cell of about twice the area changed the easiest direction's value by 0.15 eV on average (8% of the mean value), and by over 0.1 eV in 7 of 12, and the other direction's by 0.13 eV on average (6% of the mean value), and by over 0.1 eV in 3 of 11. One ordered boundary or interface at 0 K isn't a real one, which is more disordered and has many routes.", "lab_check": "This sort missed its lab check, of activation energies in metals. Differences between guests in one metal were off by 0.41 eV, or 148% of their measured size. Differences between metals' self-diffusion were off by 0.50 eV, or 54% of their measured size. Most guests' measurements are of the triple product, which includes segregation, and were compared with the route's top over the guest in the perfect crystal. The median of three of our higher-energy boundaries stood for a polycrystal. Each was taken in its easiest direction, though a real polycrystal needs the harder ones too.", "clean_boundary": {"method": "r²SCAN", "crystal": "hcp", "sigma": 7, "disorientation_deg": 21.79, "energy_J_m2": 1.841, "excess_volume_A": 0.29, "work_of_separation_J_m2": 5.22, "roomiest_hole_radius_A": 2.02, "roomiest_hole_radius_in_the_bulk_A": 1.89, "repeat_in_coincidence_cells": 1, "found_by": "A search of 1,330 trials on interatomic potentials, ranked by the learned PET-MAD, varied the grains' slide, the boundary's number of atoms and its repeat, at the crystal's composition. r²SCAN relaxed the lowest candidates, and this is the lowest of those that ended soundly, or the simplest that ties with it."}, "doubts": ["Some of these results are doubtful; see the notes after them."], "in_the_perfect_crystal": [{"defect": "Mo on a site", "searched": {"PET-MAD": {"starts": 5, "forms": 1}, "r²SCAN": {"forms": 1}}, "forms": [{"form": "A", "Mo": {"neighbours_A": {"Ru": [2.65, 2.65, 2.65, 2.65, 2.65, 2.65, 2.72, 2.72, 2.72, 2.72, 2.72, 2.72]}, "next_atom_beyond_those_A": 3.78, "Voronoi_volume_A3": 13.7, "from_the_nearest_Ru_site_A": 0.0, "Bader_charge_e": 0.85}, "over_the_lowest_form_eV": {"r²SCAN": 0.0}}], "lowest_form_over_the_lowest_state_of_Mo_here_eV": {"r²SCAN": 0.0, "PBEsol": 0.0, "RPBE": 0.0}}, {"defect": "Mo in place of Ru, with one Ru vacancy", "searched": {"PET-MAD": {"starts": 40, "forms": 15, "paths": 56}, "r²SCAN": {"forms": 11, "paths": 4, "further_tops_looked_at": 10}}, "forms": [{"form": "A", "Mo": {"neighbours_A": {"Ru": [2.64, 2.65, 2.65, 2.66, 2.67, 2.68, 2.69, 2.71, 2.71, 2.72, 2.73, 2.73]}, "next_atom_beyond_those_A": 3.76, "Voronoi_volume_A3": 13.7, "from_the_nearest_Ru_site_A": 0.03, "Bader_charge_e": 0.86}, "emptiest_Ru_site_before_it_was_emptied": {"neighbours_A": {"Ru": [2.64, 2.64, 2.64, 2.64, 2.64, 2.64, 2.7, 2.7, 2.7, 2.7, 2.7, 2.7]}, "next_atom_beyond_those_A": 3.78, "Voronoi_volume_A3": 13.5}, "nearest_atom_to_that_site_now_A": 2.59, "Mo_to_that_A": 5.02, "over_the_lowest_form_eV": {"r²SCAN": 0.0}}, {"form": "B", "Mo": {"neighbours_A": {"Ru": [2.65, 2.65, 2.65, 2.65, 2.65, 2.65, 2.72, 2.72, 2.72, 2.72, 2.74, 2.74]}, "next_atom_beyond_those_A": 3.77, "Voronoi_volume_A3": 13.7, "from_the_nearest_Ru_site_A": 0.0, "Bader_charge_e": 0.87}, "emptiest_Ru_site_before_it_was_emptied": {"neighbours_A": {"Ru": [2.64, 2.64, 2.64, 2.64, 2.64, 2.64, 2.7, 2.7, 2.7, 2.7, 2.7, 2.7]}, "next_atom_beyond_those_A": 3.78, "Voronoi_volume_A3": 13.5}, "nearest_atom_to_that_site_now_A": 2.61, "Mo_to_that_A": 5.41, "over_the_lowest_form_eV": {"r²SCAN": 0.0}}, {"form": "C", "Mo": {"neighbours_A": {"Ru": [2.62, 2.62, 2.63, 2.63, 2.68, 2.69, 2.69, 2.72, 2.72, 2.78, 2.78]}, "next_atom_beyond_those_A": 3.71, "Voronoi_volume_A3": 14.9, "from_the_nearest_Ru_site_A": 0.09, "Bader_charge_e": 0.83}, "emptiest_Ru_site_before_it_was_emptied": {"neighbours_A": {"Ru": [2.64, 2.64, 2.64, 2.64, 2.64, 2.64, 2.7, 2.7, 2.7, 2.7, 2.7, 2.7]}, "next_atom_beyond_those_A": 3.78, "Voronoi_volume_A3": 13.5}, "nearest_atom_to_that_site_now_A": 2.55, "Mo_to_that_A": 2.55, "over_the_lowest_form_eV": {"r²SCAN": 0.02}}, {"form": "D", "Mo": {"neighbours_A": {"Ru": [2.65, 2.65, 2.65, 2.65, 2.65, 2.65, 2.71, 2.72, 2.72, 2.72, 2.72, 2.76]}, "next_atom_beyond_those_A": 3.77, "Voronoi_volume_A3": 13.7, "from_the_nearest_Ru_site_A": 0.01, "Bader_charge_e": 0.85}, "emptiest_Ru_site_before_it_was_emptied": {"neighbours_A": {"Ru": [2.64, 2.64, 2.64, 2.64, 2.64, 2.64, 2.7, 2.7, 2.7, 2.7, 2.7, 2.7]}, "next_atom_beyond_those_A": 3.78, "Voronoi_volume_A3": 13.5}, "nearest_atom_to_that_site_now_A": 2.6, "Mo_to_that_A": 4.65, "over_the_lowest_form_eV": {"r²SCAN": 0.07}}, {"form": "E", "Mo": {"neighbours_A": {"Ru": [2.65, 2.65, 2.65, 2.65, 2.65, 2.65, 2.72, 2.72, 2.72, 2.72, 2.73, 2.73]}, "next_atom_beyond_those_A": 3.78, "Voronoi_volume_A3": 13.7, "from_the_nearest_Ru_site_A": 0.0, "Bader_charge_e": 0.85}, "emptiest_Ru_site_before_it_was_emptied": {"neighbours_A": {"Ru": [2.64, 2.64, 2.64, 2.64, 2.64, 2.64, 2.7, 2.7, 2.7, 2.7, 2.7, 2.7]}, "next_atom_beyond_those_A": 3.78, "Voronoi_volume_A3": 13.5}, "nearest_atom_to_that_site_now_A": 2.61, "Mo_to_that_A": 6.02, "over_the_lowest_form_eV": {"r²SCAN": 0.08}}], "lowest_form_over_the_lowest_state_of_Mo_here_eV": {"r²SCAN": 2.81, "PBEsol": 3.04, "RPBE": 2.65}, "main_hops": [{"hop": 1, "between_forms": ["C", "C"], "atoms_that_move_A": [["Mo", 2.46]], "Mo_at_the_top": {"neighbours_A": {"Ru": [2.44, 2.45, 2.45, 2.45]}, "next_atom_beyond_those_A": 2.99, "Voronoi_volume_A3": 17.3, "Bader_charge_e": 0.84}, "top_over_its_two_ends_eV": {"r²SCAN": [1.59, 1.59]}, "top_over_the_lowest_form_eV": {"r²SCAN": 1.61}}, {"hop": 2, "between_forms": ["C", "D"], "atoms_that_move_A": [["Ru", 2.67]], "Ru_at_the_top": {"neighbours_A": {"Ru": [2.39, 2.44, 2.44, 2.54, 2.8, 2.81, 2.84, 2.84]}, "next_atom_beyond_those_A": 3.45, "Voronoi_volume_A3": 16.7, "Bader_charge_e": 0.08}, "top_over_its_two_ends_eV": {"r²SCAN": [2.31, 2.27]}, "top_over_the_lowest_form_eV": {"r²SCAN": 2.34}}, {"hop": 3, "between_forms": ["E", "B"], "atoms_that_move_A": [["Ru", 2.58]], "Ru_at_the_top": {"neighbours_A": {"Ru": [2.45, 2.45, 2.45, 2.45]}, "next_atom_beyond_those_A": 2.94, "Voronoi_volume_A3": 17.2, "Bader_charge_e": 0.08}, "top_over_its_two_ends_eV": {"r²SCAN": [2.3, 2.37]}, "top_over_the_lowest_form_eV": {"r²SCAN": 2.37}}, {"hop": 4, "between_forms": ["E", "D"], "atoms_that_move_A": [["Ru", 2.68]], "Ru_at_the_top": {"neighbours_A": {"Ru": [2.39, 2.44, 2.44, 2.55, 2.79, 2.81, 2.81, 2.82]}, "next_atom_beyond_those_A": 3.47, "Voronoi_volume_A3": 16.7, "Bader_charge_e": 0.09}, "top_over_its_two_ends_eV": {"r²SCAN": [2.37, 2.38]}, "top_over_the_lowest_form_eV": {"r²SCAN": 2.45}}], "lowest_route_in_any_direction": {"hops_in_a_repeat": 14, "repeat_A": 4.26, "highest_hop": 4, "migration_barrier_eV": {"r²SCAN": 2.45, "PBEsol": 2.52, "RPBE": 2.25}}}, {"defect": "Mo as an interstitial, or on a site beside an interstitial Ru atom", "not_calculated": "The learned potential put this defect's forms, and any routes that it found, over 1 eV above another's."}], "at_the_boundary": [{"defect": "Mo on a site", "searched": {"PET-MAD": {"starts": 35, "forms": 19}, "r²SCAN": {"forms": 5}}, "forms": [{"form": "A", "Mo": {"height_A": 0.88, "neighbours_A": {"Ru": [2.64, 2.69, 2.74, 2.74, 2.82, 2.83, 2.83, 3.0, 3.01, 3.01, 3.04, 3.04, 3.12]}, "next_atom_beyond_those_A": 3.57, "Voronoi_volume_A3": 16.6, "from_the_nearest_Ru_site_A": 0.13, "Bader_charge_e": 0.82}, "over_the_lowest_form_eV": {"r²SCAN": 0.0}}, {"form": "B", "Mo": {"height_A": 0.8, "neighbours_A": {"Ru": [2.6, 2.6, 2.66, 2.66, 2.69, 2.71, 2.73, 2.73, 2.84, 2.86, 2.89, 2.93]}, "next_atom_beyond_those_A": 3.82, "Voronoi_volume_A3": 14.5, "from_the_nearest_Ru_site_A": 0.02, "Bader_charge_e": 0.82}, "over_the_lowest_form_eV": {"r²SCAN": 0.09}}], "lowest_form_over_the_lowest_state_of_Mo_here_eV": {"r²SCAN": 0.0, "PBEsol": 0.0, "RPBE": 0.0}}, {"defect": "Mo in place of Ru, with one Ru vacancy", "searched": {"PET-MAD": {"starts": 292, "forms": 269, "paths": 600}, "r²SCAN": {"forms": 43, "paths": 16, "further_tops_looked_at": 15}}, "forms": [{"form": "A", "Mo": {"height_A": 0.78, "neighbours_A": {"Ru": [2.64, 2.64, 2.79, 2.79, 2.8, 2.81, 2.82, 2.94, 2.94, 3.06, 3.08, 3.15]}, "next_atom_beyond_those_A": 3.8, "Voronoi_volume_A3": 17.4, "from_the_nearest_Ru_site_A": 0.32, "Bader_charge_e": 0.8}, "emptiest_Ru_site_before_it_was_emptied": {"height_A": 0.61, "neighbours_A": {"Ru": [2.38, 2.41, 2.55, 2.62, 2.62, 2.65, 2.65, 2.69, 2.91, 3.07, 3.07]}, "next_atom_beyond_those_A": 3.51, "Voronoi_volume_A3": 14.0}, "nearest_atom_to_that_site_now_A": 2.12, "Mo_to_that_A": 2.21, "over_the_lowest_form_eV": {"r²SCAN": 0.0}}, {"form": "B", "Mo": {"height_A": 0.78, "neighbours_A": {"Ru": [2.64, 2.71, 2.73, 2.75, 2.75, 2.76, 2.76, 2.86, 2.88, 3.01, 3.05, 3.14]}, "next_atom_beyond_those_A": 3.36, "Voronoi_volume_A3": 16.2, "from_the_nearest_Ru_site_A": 0.23, "Bader_charge_e": 0.8}, "emptiest_Ru_site_before_it_was_emptied": {"height_A": 0.61, "neighbours_A": {"Ru": [2.38, 2.41, 2.55, 2.62, 2.62, 2.65, 2.65, 2.69, 2.91, 3.07, 3.07]}, "next_atom_beyond_those_A": 3.51, "Voronoi_volume_A3": 14.0}, "nearest_atom_to_that_site_now_A": 2.11, "Mo_to_that_A": 3.02, "over_the_lowest_form_eV": {"r²SCAN": 0.03}}, {"form": "C", "Mo": {"height_A": 1.87, "neighbours_A": {"Ru": [2.42, 2.58, 2.63, 2.63, 2.67, 2.69, 2.7, 2.7, 2.73, 2.92]}, "next_atom_beyond_those_A": 3.57, "Voronoi_volume_A3": 15.1, "from_the_nearest_Ru_site_A": 0.12, "Bader_charge_e": 0.83}, "emptiest_Ru_site_before_it_was_emptied": {"height_A": 0.61, "neighbours_A": {"Ru": [2.38, 2.41, 2.55, 2.62, 2.62, 2.65, 2.65, 2.69, 2.91, 3.07, 3.07]}, "next_atom_beyond_those_A": 3.51, "Voronoi_volume_A3": 14.0}, "nearest_atom_to_that_site_now_A": 2.11, "Mo_to_that_A": 2.51, "over_the_lowest_form_eV": {"r²SCAN": 0.36}}, {"form": "D", "Mo": {"height_A": 1.85, "neighbours_A": {"Ru": [2.59, 2.6, 2.6, 2.63, 2.64, 2.67, 2.67, 2.68, 2.7, 2.7, 2.78, 3.03]}, "next_atom_beyond_those_A": 3.74, "Voronoi_volume_A3": 13.6, "from_the_nearest_Ru_site_A": 0.16, "Bader_charge_e": 0.85}, "emptiest_Ru_site_before_it_was_emptied": {"height_A": 1.77, "neighbours_A": {"Ru": [2.38, 2.56, 2.58, 2.58, 2.59, 2.6, 2.66, 2.66, 2.75, 2.75, 2.88]}, "next_atom_beyond_those_A": 3.57, "Voronoi_volume_A3": 13.3}, "nearest_atom_to_that_site_now_A": 2.06, "Mo_to_that_A": 4.23, "over_the_lowest_form_eV": {"r²SCAN": 0.48}}, {"form": "E", "Mo": {"height_A": 0.97, "neighbours_A": {"Ru": [2.38, 2.39, 2.59, 2.6, 2.65, 2.7, 2.84, 2.92]}, "next_atom_beyond_those_A": 3.01, "Voronoi_volume_A3": 15.5, "from_the_nearest_Ru_site_A": 0.91, "Bader_charge_e": 0.81}, "emptiest_Ru_site_before_it_was_emptied": {"height_A": 1.97, "neighbours_A": {"Ru": [2.56, 2.6, 2.62, 2.62, 2.63, 2.63, 2.63, 2.65, 2.65, 2.65, 2.9]}, "next_atom_beyond_those_A": 3.69, "Voronoi_volume_A3": 13.7}, "nearest_atom_to_that_site_now_A": 1.72, "Mo_to_that_A": 1.72, "host_atoms_well_off_their_sites": 1, "over_the_lowest_form_eV": {"r²SCAN": 1.07}}, {"form": "F", "Mo": {"height_A": 0.59, "neighbours_A": {"Ru": [2.61, 2.62, 2.66, 2.67, 2.68, 2.68, 2.71, 2.74, 2.75, 2.81, 2.82]}, "next_atom_beyond_those_A": 3.65, "Voronoi_volume_A3": 15.1, "from_the_nearest_Ru_site_A": 0.09, "Bader_charge_e": 0.82}, "emptiest_Ru_site_before_it_was_emptied": {"height_A": 0.56, "neighbours_A": {"Ru": [2.56, 2.59, 2.61, 2.62, 2.65, 2.65, 2.65, 2.66, 2.66, 2.66, 2.66]}, "next_atom_beyond_those_A": 3.6, "Voronoi_volume_A3": 13.4}, "nearest_atom_to_that_site_now_A": 2.42, "Mo_to_that_A": 2.58, "over_the_lowest_form_eV": {"r²SCAN": 1.09}}, {"form": "G", "Mo": {"height_A": 0.57, "neighbours_A": {"Ru": [2.53, 2.56, 2.6, 2.61, 2.65, 2.66, 2.71, 2.72, 2.73, 2.74]}, "next_atom_beyond_those_A": 3.54, "Voronoi_volume_A3": 15.0, "from_the_nearest_Ru_site_A": 0.09, "Bader_charge_e": 0.82}, "emptiest_Ru_site_before_it_was_emptied": {"height_A": 0.59, "neighbours_A": {"Ru": [2.64, 2.64, 2.64, 2.64, 2.65, 2.66, 2.66, 2.7, 2.71, 2.76, 2.88, 2.91]}, "next_atom_beyond_those_A": 3.68, "Voronoi_volume_A3": 14.0}, "nearest_atom_to_that_site_now_A": 2.57, "Mo_to_that_A": 2.58, "over_the_lowest_form_eV": {"r²SCAN": 1.67}}], "lowest_form_over_the_lowest_state_of_Mo_here_eV": {"r²SCAN": 1.23, "PBEsol": 1.32, "RPBE": 1.17}, "main_hops": [{"hop": 1, "between_forms": ["E", "C"], "atoms_that_move_A": [["Mo", 1.62], ["Ru", 0.89]], "Mo_at_the_top": {"height_A": 1.31, "neighbours_A": {"Ru": [2.36, 2.39, 2.53, 2.59, 2.66, 2.81]}, "next_atom_beyond_those_A": 3.07, "Voronoi_volume_A3": 16.0, "Bader_charge_e": 0.83}, "top_over_its_two_ends_eV": {"r²SCAN": [0.13, 0.83]}, "top_over_the_lowest_form_eV": {"r²SCAN": 1.2}}, {"hop": 2, "between_forms": ["one that isn't listed", "one that isn't listed"], "atoms_that_move_A": [["Ru", 2.46]], "Ru_at_the_top": {"height_A": 2.22, "neighbours_A": {"Ru": [2.36, 2.41, 2.55, 2.59, 2.74, 2.8], "Mo": [2.68]}, "next_atom_beyond_those_A": 3.17, "Voronoi_volume_A3": 16.3, "Bader_charge_e": -0.07}, "top_over_the_lowest_form_eV": {"r²SCAN": 1.46}}, {"hop": 3, "between_forms": ["one that isn't listed", "one that isn't listed"], "atoms_that_move_A": [["Ru", 1.84]], "Ru_at_the_top": {"height_A": 0.6, "neighbours_A": {"Ru": [2.51, 2.51, 2.55, 2.66, 2.71, 2.71, 2.75]}, "next_atom_beyond_those_A": 3.34, "Voronoi_volume_A3": 16.8, "Bader_charge_e": 0.06, "moment_muB": 0.78}, "top_over_the_lowest_form_eV": {"r²SCAN": 1.5}}, {"hop": 4, "between_forms": ["one that isn't listed", "one that isn't listed"], "atoms_that_move_A": [["Ru", 2.54]], "Ru_at_the_top": {"height_A": 2.51, "neighbours_A": {"Ru": [2.37, 2.42, 2.55, 2.61, 2.63, 2.69, 2.82]}, "next_atom_beyond_those_A": 3.11, "Voronoi_volume_A3": 16.0, "Bader_charge_e": 0.02}, "top_over_the_lowest_form_eV": {"r²SCAN": 1.5}}, {"hop": 5, "between_forms": ["D", "D"], "atoms_that_move_A": [["Ru", 2.58], ["Ru", 2.58]], "Ru_at_the_top": {"height_A": 1.9, "neighbours_A": {"Ru": [2.43, 2.46, 2.47, 2.48, 2.58, 2.64, 2.69, 2.84, 2.89, 2.97]}, "next_atom_beyond_those_A": 3.28, "Voronoi_volume_A3": 13.9, "Bader_charge_e": -0.03}, "top_over_its_two_ends_eV": {"r²SCAN": [1.06, 1.06]}, "top_over_the_lowest_form_eV": {"r²SCAN": 1.54}}, {"hop": 6, "between_forms": ["G", "F"], "atoms_that_move_A": [["Mo", 2.49]], "Mo_at_the_top": {"height_A": 0.53, "neighbours_A": {"Ru": [2.46, 2.46, 2.49, 2.51, 2.74, 2.85, 2.91, 2.98]}, "next_atom_beyond_those_A": 3.27, "Voronoi_volume_A3": 17.0, "Bader_charge_e": 0.82}, "top_over_its_two_ends_eV": {"r²SCAN": [0.85, 1.43]}, "top_over_the_lowest_form_eV": {"r²SCAN": 2.52}}], "lowest_route_along_[0001]": {"hops_in_a_repeat": 13, "repeat_A": {"[0001]": 4.26, "[4-510]": 0.0}, "highest_hop": 5, "migration_barrier_eV": {"r²SCAN": 1.54, "PBEsol": 1.65, "RPBE": 1.4}}, "lowest_route_along_[4-510]": {"hops_in_a_repeat": 14, "repeat_A": {"[0001]": 0.0, "[4-510]": 7.15}, "highest_hop": 6, "migration_barrier_eV": {"r²SCAN": 2.52, "PBEsol": 2.69, "RPBE": 2.33}}}, {"defect": "Mo as an interstitial, or on a site beside an interstitial Ru atom", "searched": {"PET-MAD": {"starts": 205, "forms": 136, "paths": 775}, "r²SCAN": {"forms": 24, "paths": 11, "further_tops_looked_at": 14}}, "forms": [{"form": "A", "Mo": {"height_A": 1.0, "neighbours_A": {"Ru": [2.64, 2.73, 2.73, 2.74, 2.74, 2.79, 3.01, 3.08, 3.09, 3.09, 3.13, 3.18, 3.19, 3.22, 3.22]}, "next_atom_beyond_those_A": 3.7, "Voronoi_volume_A3": 17.4, "from_the_nearest_Ru_site_A": 0.02, "Bader_charge_e": 0.83}, "Ru_atom_farthest_off_a_site": {"height_A": 0.59, "neighbours_A": {"Ru": [2.24, 2.37, 2.38, 2.52, 2.53]}, "next_atom_beyond_those_A": 2.86, "Voronoi_volume_A3": 14.3, "from_the_nearest_Ru_site_A": 1.22}, "Mo_to_that_A": 3.18, "host_atoms_well_off_their_sites": 2, "over_the_lowest_form_eV": {"r²SCAN": 0.0}}, {"form": "B", "Mo": {"height_A": 2.38, "neighbours_A": {"Ru": [2.56, 2.56, 2.6, 2.63, 2.7, 2.72, 2.75, 2.77, 2.83, 2.84, 3.2]}, "next_atom_beyond_those_A": 3.66, "Voronoi_volume_A3": 15.3, "from_the_nearest_Ru_site_A": 0.12, "Bader_charge_e": 0.81}, "Ru_atom_farthest_off_a_site": {"height_A": 0.49, "neighbours_A": {"Ru": [2.14, 2.47, 2.55, 2.56, 2.57, 2.58, 2.64, 2.65, 2.72]}, "next_atom_beyond_those_A": 3.48, "Voronoi_volume_A3": 13.4, "from_the_nearest_Ru_site_A": 1.49}, "Mo_to_that_A": 3.77, "host_atoms_well_off_their_sites": 2, "over_the_lowest_form_eV": {"r²SCAN": 0.33}}, {"form": "C", "Mo": {"height_A": 0.91, "neighbours_A": {"Ru": [2.63, 2.64, 2.66, 2.66, 2.67, 2.68, 2.7, 2.7, 2.77, 2.79, 2.81, 3.08]}, "next_atom_beyond_those_A": 3.53, "Voronoi_volume_A3": 14.5, "from_the_nearest_Ru_site_A": 0.13, "Bader_charge_e": 0.84}, "Ru_atom_farthest_off_a_site": {"height_A": 0.48, "neighbours_A": {"Ru": [2.14, 2.48, 2.55, 2.57, 2.58, 2.6, 2.6, 2.63], "Mo": [2.63]}, "next_atom_beyond_those_A": 3.42, "Voronoi_volume_A3": 13.1, "from_the_nearest_Ru_site_A": 1.49}, "Mo_to_that_A": 2.63, "host_atoms_well_off_their_sites": 1, "over_the_lowest_form_eV": {"r²SCAN": 0.33}}, {"form": "D", "Mo": {"height_A": 1.65, "neighbours_A": {"Ru": [2.15, 2.47, 2.56, 2.56, 2.58, 2.61, 2.68, 2.68, 2.81]}, "next_atom_beyond_those_A": 3.53, "Voronoi_volume_A3": 13.8, "from_the_nearest_Ru_site_A": 0.66, "Bader_charge_e": 0.8}, "Ru_atom_farthest_off_a_site": {"height_A": 0.5, "neighbours_A": {"Mo": [2.15], "Ru": [2.47, 2.56, 2.56, 2.56, 2.6, 2.61, 2.61, 2.65]}, "next_atom_beyond_those_A": 3.45, "Voronoi_volume_A3": 13.1, "from_the_nearest_Ru_site_A": 1.5}, "Mo_to_that_A": 2.15, "host_atoms_well_off_their_sites": 1, "over_the_lowest_form_eV": {"r²SCAN": 0.65}}, {"form": "E", "Mo": {"height_A": 1.49, "neighbours_A": {"Ru": [2.44, 2.48, 2.53, 2.58, 2.61, 2.68, 2.72, 2.79, 2.85, 2.88]}, "next_atom_beyond_those_A": 3.53, "Voronoi_volume_A3": 15.0, "from_the_nearest_Ru_site_A": 0.49, "Bader_charge_e": 0.8}, "Ru_atom_farthest_off_a_site": {"height_A": 0.54, "neighbours_A": {"Ru": [2.17, 2.5, 2.51, 2.63, 2.64, 2.67, 2.74], "Mo": [2.53]}, "next_atom_beyond_those_A": 3.29, "Voronoi_volume_A3": 15.1, "from_the_nearest_Ru_site_A": 1.54}, "Mo_to_that_A": 2.53, "host_atoms_well_off_their_sites": 3, "over_the_lowest_form_eV": {"r²SCAN": 2.93}}], "lowest_form_over_the_lowest_state_of_Mo_here_eV": {"r²SCAN": 1.28, "PBEsol": 1.46, "RPBE": 1.21}, "main_hops": [{"hop": 1, "between_forms": ["D", "B"], "atoms_that_move_A": [["Ru", 2.52], ["Mo", 2.37], ["Ru", 1.56]], "Mo_at_the_top": {"height_A": 1.75, "neighbours_A": {"Ru": [2.28, 2.37, 2.43, 2.47, 2.54, 2.66, 2.88, 2.89]}, "next_atom_beyond_those_A": 3.07, "Voronoi_volume_A3": 13.9, "Bader_charge_e": 0.8}, "top_over_its_two_ends_eV": {"r²SCAN": [0.62, 0.94]}, "top_over_the_lowest_form_eV": {"r²SCAN": 1.27}}, {"hop": 2, "between_forms": ["C", "E"], "atoms_that_move_A": [["Mo", 2.49], ["Ru", 2.11], ["Ru", 1.29]], "Mo_at_the_top": {"height_A": 1.24, "neighbours_A": {"Ru": [2.34, 2.44, 2.51, 2.54, 2.59, 2.87, 3.03, 3.04]}, "next_atom_beyond_those_A": 3.47, "Voronoi_volume_A3": 17.0, "Bader_charge_e": 0.83}, "top_over_its_two_ends_eV": {"r²SCAN": [3.35, 0.76]}, "top_over_the_lowest_form_eV": {"r²SCAN": 3.68}}, {"hop": 3, "between_forms": ["one that isn't listed", "C"], "atoms_that_move_A": [["Mo", 2.75], ["Ru", 2.61], ["Ru", 2.59]], "Mo_at_the_top": {"height_A": 1.33, "neighbours_A": {"Ru": [2.38, 2.41, 2.41, 2.47, 2.47, 2.68, 2.89, 2.9]}, "next_atom_beyond_those_A": 3.12, "Voronoi_volume_A3": 14.2, "Bader_charge_e": 0.83}, "top_over_the_lowest_form_eV": {"r²SCAN": 3.69}}], "lowest_route_along_[0001]": {"hops_in_a_repeat": 4, "repeat_A": {"[0001]": 4.26, "[4-510]": 0.0}, "highest_hop": 1, "migration_barrier_eV": {"r²SCAN": 1.27, "PBEsol": 1.3, "RPBE": 1.17}}, "lowest_route_along_[4-510]": {"highest_hop": 3, "migration_barrier_eV": {"r²SCAN": 3.69, "PBEsol": 3.96, "RPBE": 3.47}}}], "result": {"in the perfect crystal": {"carried_in_r²SCAN_by": "Mo in place of Ru, with one Ru vacancy", "activation_energy_eV": {"r²SCAN": 5.26, "PBEsol": 5.55, "RPBE": 4.9}}, "along [0001]": {"carried_in_r²SCAN_by": "Mo as an interstitial, or on a site beside an interstitial Ru atom", "activation_energy_eV": {"r²SCAN": 2.55, "PBEsol": 2.77, "RPBE": 2.38}}, "along [4-510]": {"carried_in_r²SCAN_by": "Mo in place of Ru, with one Ru vacancy", "activation_energy_eV": {"r²SCAN": 3.75, "PBEsol": 4.01, "RPBE": 3.51}}, "segregation_energy_eV_negative_if_bound": {"r²SCAN": -0.41, "PBEsol": -0.47, "RPBE": -0.36}, "easiest_top_over_the_lowest_state_in_the_perfect_crystal_eV": {"r²SCAN": 2.14, "PBEsol": 2.3, "RPBE": 2.02}, "easiest_direction_less_the_perfect_crystal_eV": {"r²SCAN": -2.71, "PBEsol": -2.79, "RPBE": -2.51}, "agreement": "The methods agree on the sign. In r²SCAN, PBEsol and RPBE the activation energy is lower along the boundary. They span 0.28 eV, or 10% of the largest.", "with_the_segregation_energy_counted": {"about": "That difference plus the segregation energy is the change in the activation energy of the flux of Mo, while it's dilute and in equilibrium with the perfect crystal. A strongly bound one soon fills its sites, and then gains less.", "easiest_direction_less_the_perfect_crystal_eV": {"r²SCAN": -3.12, "PBEsol": -3.26, "RPBE": -2.87}, "agreement": "The methods agree on the sign. In r²SCAN, PBEsol and RPBE that flux has a lower activation energy along the boundary. They span 0.39 eV, or 12% of the largest."}, "log10_rates": {"about": "The common logarithm of (kT/h) exp(−E/kT), per second, with that activation energy as E. The prefactor is assumed, and entropies and correlation are left out, so it may be off by a few powers of ten.", "at_100_C": {"easiest direction": {"r²SCAN": -21.5, "PBEsol": -24.5, "RPBE": -19.3, "spread": 5.2}, "perfect crystal": {"r²SCAN": -58.2, "PBEsol": -62.1, "RPBE": -53.3, "spread": 8.8}}, "at_400_C": {"easiest direction": {"r²SCAN": -5.9, "PBEsol": -7.6, "RPBE": -4.7, "spread": 2.9}, "perfect crystal": {"r²SCAN": -26.2, "PBEsol": -28.4, "RPBE": -23.5, "spread": 4.9}}}}, "structures": {"of": "Mo as an interstitial, or on a site beside an interstitial Ru atom, at the boundary, relaxed in r²SCAN", "cell_A": [[4.2623, 7.1544, 0.0], [-4.2623, 7.1544, 0.0], [0.0, 0.0, 24.4834]], "boundary_at_z_A": 12.24, "symbols": "Ru Ru Ru Ru Ru Ru Ru Ru Ru Ru Ru Ru Ru Ru Ru Ru Ru Ru Ru Ru Ru Ru Ru Ru Ru Ru Ru Ru Ru Ru Ru Ru Ru Ru Ru Ru Ru Ru Ru Ru Ru Ru Ru Ru Ru Ru Ru Ru Ru Ru Ru Ru Ru Ru Ru Ru Ru Ru Ru Ru Ru Ru Ru Ru Ru Ru Ru Ru Ru Ru Ru Ru Ru Ru Ru Ru Ru Ru Ru Ru Ru Ru Ru Ru Ru Ru Ru Ru Ru Ru Ru Ru Ru Ru Ru Ru Ru Ru Ru Ru Ru Ru Ru Ru Ru Ru Ru Ru Mo", "lowest_form_A": [[1.07, 2.71, 0.56], [3.2, 4.31, 0.59], [1.07, 0.13, 0.99], [3.2, 1.68, 1.77], [1.07, 2.33, 22.51], [3.2, 6.45, 23.43], [1.07, 4.99, 23.68], [3.2, 1.66, 23.88], [1.07, 9.87, 0.56], [3.2, 11.46, 0.59], [1.07, 7.28, 0.99], [3.2, 8.84, 1.77], [1.07, 9.48, 22.51], [3.2, 13.6, 23.43], [1.07, 12.14, 23.68], [3.2, 8.81, 23.88], [1.07, 4.82, 2.04], [3.2, 6.3, 2.31], [1.07, 2.24, 3.1], [3.2, 3.79, 3.27], [1.07, 6.85, 3.79], [3.2, 1.21, 4.25], [1.07, 4.31, 4.73], [3.2, 5.84, 4.99], [1.07, 1.74, 5.67], [3.2, 3.27, 5.92], [1.06, 6.36, 6.47], [3.2, 0.72, 6.85], [1.06, 3.8, 7.38], [3.2, 5.34, 7.62], [1.07, 1.25, 8.28], [3.2, 2.78, 8.6], [1.03, 5.87, 9.07], [3.2, 0.22, 9.47], [1.06, 3.3, 10.05], [3.2, 4.8, 10.18], [0.91, 0.79, 10.87], [3.2, 2.26, 11.24], [1.14, 5.4, 11.6], [3.2, 4.41, 12.8], [1.1, 2.84, 12.83], [3.2, 2.32, 14.42], [1.15, 5.38, 14.05], [0.94, 0.88, 14.8], [3.2, 4.87, 15.45], [1.06, 3.36, 15.63], [3.2, 0.29, 16.2], [1.05, 5.94, 16.57], [3.2, 2.84, 17.07], [1.06, 1.31, 17.38], [3.2, 5.42, 18.02], [1.07, 3.89, 18.28], [3.2, 0.8, 18.81], [1.07, 6.44, 19.21], [3.2, 3.36, 19.74], [1.07, 1.83, 19.96], [3.2, 5.91, 20.68], [1.07, 4.39, 20.95], [3.2, 1.31, 21.38], [1.07, 6.96, 21.82], [3.2, 3.9, 22.42], [1.06, 11.97, 2.04], [3.2, 13.46, 2.31], [1.07, 9.4, 3.1], [3.2, 10.95, 3.27], [1.06, 14.01, 3.8], [3.2, 8.37, 4.24], [1.06, 11.46, 4.73], [3.2, 13.0, 4.99], [1.06, 8.9, 5.68], [3.2, 10.43, 5.93], [1.07, 13.51, 6.47], [3.2, 7.88, 6.83], [1.07, 10.96, 7.38], [3.2, 12.49, 7.63], [1.06, 8.41, 8.28], [3.2, 9.94, 8.61], [1.1, 13.02, 9.07], [3.2, 7.34, 9.38], [1.07, 10.45, 10.05], [3.2, 11.98, 10.24], [1.22, 7.94, 10.87], [3.2, 9.51, 11.35], [0.99, 12.56, 11.6], [3.2, 11.73, 12.83], [1.04, 10.0, 12.83], [2.08, 14.47, 12.83], [0.98, 12.54, 14.05], [3.2, 9.58, 14.35], [1.19, 8.03, 14.8], [3.2, 12.06, 15.43], [1.07, 10.51, 15.63], [3.2, 7.43, 16.23], [1.08, 13.1, 16.57], [3.2, 10.01, 17.07], [1.07, 8.47, 17.38], [3.2, 12.58, 18.03], [1.06, 11.04, 18.28], [3.2, 7.95, 18.83], [1.06, 13.59, 19.21], [3.2, 10.52, 19.73], [1.06, 8.99, 19.96], [3.2, 13.06, 20.68], [1.07, 11.54, 20.95], [3.2, 8.47, 21.38], [1.07, 14.11, 21.82], [3.2, 11.05, 22.42], [4.32, 0.16, 12.83], [3.2, 7.02, 13.25]], "top_of_the_easiest_route_A": [[1.07, 2.71, 0.56], [3.2, 4.31, 0.59], [1.07, 0.13, 0.99], [3.2, 1.68, 1.77], [1.07, 2.33, 22.51], [3.2, 6.45, 23.43], [1.07, 4.99, 23.68], [3.2, 1.66, 23.88], [1.07, 9.87, 0.56], [3.2, 11.46, 0.59], [1.07, 7.28, 0.99], [3.2, 8.84, 1.77], [1.07, 9.48, 22.51], [3.2, 13.6, 23.43], [1.07, 12.14, 23.68], [3.2, 8.81, 23.88], [1.06, 4.82, 2.05], [3.19, 6.31, 2.32], [1.06, 2.25, 3.1], [3.19, 3.8, 3.27], [1.06, 6.86, 3.8], [3.19, 1.23, 4.25], [1.05, 4.32, 4.74], [3.18, 5.85, 5.0], [1.05, 1.76, 5.68], [3.18, 3.29, 5.94], [1.05, 6.37, 6.47], [3.18, 0.74, 6.82], [1.04, 3.82, 7.39], [3.17, 5.35, 7.64], [1.03, 1.26, 8.3], [3.17, 2.79, 8.6], [1.03, 5.89, 9.08], [3.2, 0.27, 9.4], [1.04, 3.32, 10.08], [3.16, 4.85, 10.24], [0.95, 0.83, 10.91], [3.2, 2.28, 11.3], [1.08, 5.4, 11.63], [3.25, 4.39, 12.83], [1.1, 2.82, 12.81], [3.2, 6.94, 12.28], [1.2, 5.25, 14.05], [3.2, 2.32, 14.38], [1.07, 0.75, 14.58], [3.27, 4.86, 15.44], [1.11, 3.31, 15.65], [3.11, 0.29, 16.3], [1.1, 5.93, 16.54], [3.25, 2.82, 17.06], [1.07, 1.31, 17.37], [3.21, 5.41, 18.03], [1.08, 3.88, 18.26], [3.22, 0.79, 18.85], [1.08, 6.42, 19.21], [3.21, 3.35, 19.73], [1.08, 1.82, 19.95], [3.2, 5.9, 20.68], [1.08, 4.38, 20.95], [3.21, 1.31, 21.38], [1.07, 6.95, 21.82], [3.2, 3.89, 22.42], [1.06, 11.98, 2.05], [3.19, 13.46, 2.31], [1.06, 9.41, 3.1], [3.19, 10.95, 3.27], [1.06, 14.02, 3.8], [3.18, 8.38, 4.26], [1.05, 11.47, 4.74], [3.18, 13.01, 5.0], [1.05, 8.91, 5.69], [3.18, 10.44, 5.94], [1.05, 13.53, 6.47], [3.18, 7.89, 6.84], [1.05, 10.97, 7.4], [3.17, 12.5, 7.64], [1.06, 8.41, 8.31], [3.17, 9.94, 8.59], [1.03, 13.05, 9.09], [3.16, 7.4, 9.49], [1.05, 10.44, 10.06], [3.18, 12.0, 10.24], [1.06, 7.94, 11.02], [3.17, 9.48, 11.32], [0.99, 12.48, 11.58], [3.2, 11.6, 12.81], [1.08, 9.96, 12.82], [2.93, 14.04, 11.86], [1.06, 12.69, 14.01], [3.32, 9.58, 14.33], [1.72, 7.75, 14.35], [3.19, 12.01, 15.41], [1.11, 10.44, 15.55], [3.27, 7.41, 16.24], [1.09, 13.03, 16.59], [3.22, 9.97, 17.07], [1.08, 8.44, 17.34], [3.22, 12.56, 18.02], [1.09, 11.03, 18.27], [3.21, 7.94, 18.81], [1.08, 13.57, 19.21], [3.21, 10.5, 19.72], [1.08, 8.97, 19.93], [3.21, 13.05, 20.68], [1.08, 11.53, 20.94], [3.2, 8.46, 21.38], [1.07, 14.11, 21.82], [3.2, 11.04, 22.42], [3.75, -0.12, 13.99]]}, "notes_on_the_results": {"doubts": ["For Mo as an interstitial, or on a site beside an interstitial Ru atom, at the boundary: its highest hop along [0001] moves 3 atoms at once, by 6.5 Å in all, in a cell only 8.3 Å wide, so its barrier may depend on that width.", "For Mo as an interstitial, or on a site beside an interstitial Ru atom, at the boundary: its highest hop along [4-510] moves 3 atoms at once, by 7.9 Å in all, in a cell only 8.3 Å wide, so its barrier may depend on that width."]}, "run_times": ["search for forms and paths on the learned potential PET-MAD, 28 runs (95 to 109 atoms): 3 to 3,788 s each on 8 vCPUs (AMD EPYC, Intel Xeon).", "search for forms and paths on the learned potential PET-MAD, 2 runs (107 to 109 atoms): 1,542 to 5,462 s each on 16 vCPUs (AMD EPYC, Intel Xeon).", "r²SCAN relaxations of forms, paths and saddles in the DFT code, 137 runs (95 to 109 atoms): 167 to 5,747 s each on 8 vCPUs (AMD EPYC, AMD EPYC 9755, Intel Xeon, Intel Xeon 6975P-C).", "r²SCAN single point, with a search for lower electronic states, in the DFT code, 23 runs (107 to 109 atoms): 37 to 72 s each on one H100.", "PBEsol stresses of the perfect crystal, for its lattice, in the DFT code (2 atoms): 13 s on 16 vCPUs (AMD EPYC).", "PBEsol single point, with a search for lower electronic states, in the DFT code, 16 runs (95 to 109 atoms): 238 to 2,068 s each on 8 vCPUs (AMD EPYC, AMD EPYC 9755, Intel Xeon).", "RPBE stresses of the perfect crystal, for its lattice, in the DFT code (2 atoms): 13 s on 16 vCPUs (AMD EPYC).", "RPBE single point, with a search for lower electronic states, in the DFT code, 16 runs (95 to 109 atoms): 251 to 1,050 s each on 8 vCPUs (AMD EPYC, AMD EPYC 9755, Intel Xeon).", "r²SCAN single point, with a search for lower electronic states, in the DFT code (108 atoms): 37 s on one H200.", "r²SCAN single point, with a search for lower electronic states, in the DFT code, 11 runs (95 to 96 atoms): 617 to 3,116 s each on 8 vCPUs (AMD EPYC, Intel Xeon)."]}